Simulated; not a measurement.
{"material": "P6₃mc BeO(10-10) on Fm-3m RbI(100)", "family": "junctions of semiconductors and insulators", "design": {"substrate": "RbI", "film": "BeO", "fit": 1}, "method": "One abrupt interface between two stoichiometric slabs in vacuum, at 0 K, with the film strained to the substrate. Indices are on the axes of each space group's standard setting. Each crystal was relaxed beforehand in r²SCAN+rVV10 in VASP. The learned potential PET-MAD ranked its faces and endings, and with D3 chose the arrangement, and but for magnetic metals and some other magnets set the film's thinning and inner displacements and each slab's far face, which DFT holds as they are. r²SCAN+rVV10 in our DFT code (PAW, 480 eV, dipole correction) relaxed up to 6 Å on each side of the interface, and the same atoms of each slab alone, for up to three pairs of endings. The values are those of the pair with the highest work of separation less the cost of its two cuts, which is the potential's less what the bare slabs gain in DFT. Band edges are those of the unstrained bulk crystals in HSE06, plus any spin–orbit shift from r²SCAN in VASP, lined up by the atoms' potentials in each slab's middle, and followed to the interface along any field there.", "check_against_measurements": {"summary": "The valence offsets were compared with published measurements on 103 pairs, whatever face was measured, and the conduction offsets on 40, many of them derived from measured gaps. They were 0.91 and 0.93 eV off (root mean square). Half of the valence offsets were within 0.38 eV, but 19 missed by over 1 eV, and the worst by 3.9 eV. Sorted afterwards, those with a face that is said to be made neutral by a partly filled plane, or with a warning of a field, did no better than predicting no change, and those with a gap of over 6 eV were about 1.2 eV off. The work and the dipole are unchecked. About a fifth of the library was added after this comparison: most of its magnets, ordered alloys and semimetals, every crystal of over 24 atoms, and those with Pr, Nd or a noble gas.", "properties": {"valence offset": {"bar": "missed, with a mean error in a change of 0.92 eV, against a bar of 0.35 and 1.76 for predicting no change", "least_change_taken_as_resolved": "0.95 eV"}, "conduction offset": {"bar": "missed, with a mean error in a change of 0.70 eV, against a bar of 0.35 and 1.42 for predicting no change", "least_change_taken_as_resolved": "0.95 eV"}}}, "known_limit": "Our DFT code often warns that a k-mesh, which is shifted off Γ, lacks the crystal's symmetry. For 107 bulk crystals with that warning, the HSE06 gaps were within 0.1 eV of VASP's. Its effect on the slabs is untested.", "warnings": ["Nothing tests how far the two crystals would react in time, or whether this interface could be grown. Other faces, endings or oxygen contents can give very different values."], "substrate": {"formula": "RbI", "space_group": "Fm-3m", "lattice_lengths_A": [7.315, 7.315, 7.315], "face": "(100)", "cells_in_the_ending": 1, "outer_planes_before_relaxing": "RbI, RbI at 3.7 Å", "on_the_relaxed_bare_face": "each element's outermost atom lies at a depth of 0.0 Å for I and 0.0 Å for Rb", "hse06_gap_eV": 4.61, "r2scan_rvv10_gap_without_spin_orbit_coupling_eV": 4.42, "spin_orbit_coupling_included": true, "bare_ionisation_energy_eV": 5.89, "bare_electron_affinity_eV": 1.28}, "film": {"formula": "BeO", "space_group": "P6_3mc", "lattice_lengths_A": [2.689, 2.689, 4.366], "face": "(10-10)", "cells_in_the_ending": 1, "outer_planes_before_relaxing": "BeO, BeO at 0.8 Å, BeO at 2.3 Å", "on_the_relaxed_bare_face": "each element's outermost atom lies at a depth of 0.0 Å for O and 0.2 Å for Be", "note": "The lattice lengths are the unstrained crystal's, and the bare levels the strained film's.", "hse06_gap_eV": 9.59, "r2scan_rvv10_gap_without_spin_orbit_coupling_eV": 8.51, "spin_orbit_coupling_included": false, "bare_ionisation_energy_eV": 8.48, "bare_electron_affinity_eV": -1.11}, "fit": "7 cells of BeO(10-10) on 3 of RbI(100), with [1-21-3] along [011], in 80.3 Å² and 226 atoms; the film is strained by +1.2% and −3.5% in the plane and +0.5% along its normal", "values": {"valence_offset_eV": -2.43, "conduction_offset_eV": 2.56, "work_of_separation_J_per_m2": 0.27, "shortest_distance_across_A": 3.06, "interface_dipole_eV": 0.16, "alignment": "straddling (type I), with the lower conduction edge in RbI and the higher valence edge in RbI"}, "standard_errors": {}, "definitions": {"valence_offset_eV": "The film's valence edge less the substrate's.", "conduction_offset_eV": "The film's conduction edge less the substrate's.", "work_of_separation_J_per_m2": "The energy to part the interface into two relaxed slabs, with the film still strained.", "shortest_distance_across_A": "The shortest distance between an atom of the substrate and one of the film.", "interface_dipole_eV": "How far joining raises the film's levels against the substrate's, from where a common vacuum level puts them."}, "search": ["the learned potential PET-MAD, with D3's dispersion, relaxed 32 placings, and has a work of separation of 0.36 J/m² for this one", "RbI ends, before relaxing and in one cell of its face, in RbI, RbI at 3.7 Å", "BeO ends, before relaxing and in one cell of its face, in BeO, BeO at 0.8 Å, BeO at 2.3 Å"], "other_endings": [], "bonding": "shortest distance across 3.06 Å (O–Rb, the film's atom first); contacts within 1.17 times their covalent radii and 0.7 Å of both atoms' shortest: O–Rb 2.5 per nm² at 3.06–3.09 Å, Be–Rb 5.0 per nm² at 3.38–3.60 Å", "structure": {"cell_A": [[5.173, 0.0, 0.0], [0.0, 15.518, 0.0], [0.0, 0.0, 46.08]], "symbols": "Rb I Rb I Rb I Rb I Rb I Rb I Rb I Rb I Rb I Rb I Rb I Rb I Rb I Rb I Rb I Be O Be O Be O Be O Be O Be O Be O Be O Be O Be O Be O Be O Be O Be O Be O Be O Be O Be O Be O Be O Be O Be O Be O Be O Be O Be O Be O Be O Be O Be O Be O Be O Be O Be O Be O Be O Be O Be O Be O Be O Be O Be O Be O Be O Be O Be O Be O Be O Be O Be O Be O Be O Be O Be O Be O Be O Be O Be O Be O Be O Be O Be O Be O Be O Be O Be O Be O Be O Be O Be O Be O Be O Be O Be O Be O Be O Be O Be O Be O Be O Be O Be O Be O Be O Be O Be O Be O Be O Be O Be O Be O Be O Be O Be O Be O Be O Be O Be O", "substrate_atoms": 30, "positions_from_the_learned_potential_A": [[0.0, 0.0, 6.89], [2.59, 2.59, 6.87], [2.6, 2.6, 10.53], [5.17, 0.0, 10.54], [0.0, 0.0, 14.19], [2.59, 2.59, 14.19], [2.6, 2.58, 17.86], [0.01, 0.02, 17.8], [5.09, 15.47, 21.58], [2.75, 2.57, 21.39], [0.0, 5.18, 6.89], [2.59, 7.76, 6.87], [2.6, 7.77, 10.53], [5.17, 5.17, 10.54], [0.0, 5.17, 14.19], [2.59, 7.76, 14.19], [2.6, 7.79, 17.92], [0.02, 5.2, 17.89], [0.04, 5.22, 21.59], [2.57, 7.86, 21.56], [0.0, 10.35, 6.89], [2.59, 12.94, 6.87], [2.6, 12.94, 10.53], [5.17, 10.35, 10.54], [0.0, 10.35, 14.19], [2.59, 12.93, 14.19], [2.59, 12.94, 17.81], [0.0, 10.34, 17.84], [0.06, 10.38, 21.62], [2.51, 12.96, 21.26], [4.1, 0.09, 38.97], [2.83, 0.84, 39.21], [1.64, 0.02, 38.55], [0.23, 0.84, 38.47], [3.47, 14.43, 36.86], [2.08, 15.26, 36.9], [2.38, 1.12, 36.13], [0.97, 1.95, 36.11], [4.22, 0.02, 34.56], [2.81, 0.85, 34.57], [1.63, 0.02, 33.78], [0.23, 0.85, 33.78], [3.48, 14.43, 32.22], [2.07, 15.26, 32.23], [2.37, 1.13, 31.44], [0.97, 1.96, 31.43], [4.22, 0.02, 29.88], [2.81, 0.85, 29.89], [1.63, 0.02, 29.1], [0.23, 0.85, 29.09], [3.49, 14.43, 27.54], [2.08, 15.26, 27.54], [0.89, 14.44, 26.82], [4.67, 15.26, 26.76], [4.23, 0.02, 25.13], [2.82, 0.85, 25.18], [1.52, 0.1, 24.72], [0.25, 0.83, 24.43], [0.41, 2.31, 38.97], [4.31, 3.06, 39.21], [3.12, 2.23, 38.55], [1.7, 3.06, 38.47], [4.95, 1.13, 36.86], [3.56, 1.96, 36.9], [3.86, 3.34, 36.13], [2.45, 4.17, 36.11], [0.52, 2.24, 34.56], [4.29, 3.07, 34.57], [3.11, 2.24, 33.78], [1.7, 3.07, 33.78], [4.95, 1.13, 32.22], [3.55, 1.96, 32.23], [3.85, 3.34, 31.44], [2.44, 4.17, 31.43], [0.52, 2.24, 29.88], [4.29, 3.07, 29.89], [3.11, 2.24, 29.1], [1.7, 3.07, 29.09], [4.96, 1.12, 27.54], [3.55, 1.95, 27.55], [2.36, 1.14, 26.81], [0.97, 1.95, 26.76], [0.52, 2.24, 25.12], [4.27, 3.04, 25.19], [2.98, 2.32, 24.63], [1.69, 3.07, 24.49], [1.88, 4.52, 38.97], [0.61, 5.27, 39.21], [4.6, 4.45, 38.55], [3.18, 5.27, 38.47], [1.25, 3.35, 36.86], [5.04, 4.17, 36.9], [0.16, 5.56, 36.13], [3.92, 6.39, 36.11], [2.0, 4.45, 34.56], [0.6, 5.28, 34.57], [4.58, 4.45, 33.78], [3.18, 5.28, 33.78], [1.26, 3.34, 32.22], [5.03, 4.17, 32.23], [0.15, 5.56, 31.44], [3.92, 6.39, 31.43], [2.0, 4.45, 29.88], [0.6, 5.28, 29.89], [4.58, 4.45, 29.1], [3.18, 5.28, 29.09], [1.27, 3.34, 27.54], [5.03, 4.17, 27.54], [3.83, 3.34, 26.82], [2.45, 4.18, 26.77], [2.01, 4.45, 25.14], [0.6, 5.28, 25.19], [4.46, 4.52, 24.77], [3.21, 5.27, 24.45], [4.84, 8.96, 38.97], [3.57, 9.71, 39.21], [2.38, 8.88, 38.55], [0.97, 9.71, 38.47], [4.21, 7.78, 36.86], [2.82, 8.61, 36.9], [3.12, 9.99, 36.13], [1.71, 10.82, 36.11], [4.95, 8.89, 34.56], [3.55, 9.72, 34.57], [2.37, 8.89, 33.78], [0.97, 9.72, 33.78], [4.22, 7.78, 32.22], [2.81, 8.61, 32.23], [3.11, 9.99, 31.44], [1.7, 10.82, 31.43], [4.95, 8.89, 29.88], [3.55, 9.72, 29.89], [2.37, 8.89, 29.1], [0.97, 9.72, 29.09], [4.23, 7.77, 27.54], [2.82, 8.6, 27.55], [1.62, 7.79, 26.81], [0.23, 8.61, 26.75], [4.97, 8.88, 25.11], [3.55, 9.7, 25.17], [2.26, 8.94, 24.6], [0.98, 9.72, 24.43], [3.36, 6.74, 38.97], [2.09, 7.49, 39.21], [0.91, 6.67, 38.55], [4.66, 7.49, 38.47], [2.73, 5.57, 36.86], [1.34, 6.39, 36.9], [1.64, 7.77, 36.13], [0.23, 8.6, 36.11], [3.48, 6.67, 34.56], [2.07, 7.5, 34.57], [0.89, 6.67, 33.78], [4.66, 7.5, 33.78], [2.74, 5.56, 32.22], [1.34, 6.39, 32.23], [1.63, 7.78, 31.44], [0.23, 8.61, 31.43], [3.48, 6.67, 29.88], [2.07, 7.5, 29.89], [0.89, 6.67, 29.1], [4.66, 7.5, 29.09], [2.75, 5.56, 27.54], [1.34, 6.39, 27.55], [0.14, 5.57, 26.83], [3.93, 6.39, 26.76], [3.5, 6.67, 25.11], [2.08, 7.5, 25.2], [0.79, 6.75, 24.73], [4.69, 7.48, 24.44], [1.14, 11.17, 38.97], [5.05, 11.92, 39.21], [3.86, 11.1, 38.55], [2.44, 11.92, 38.47], [0.51, 10.0, 36.86], [4.3, 10.82, 36.9], [4.6, 12.21, 36.13], [3.18, 13.04, 36.11], [1.26, 11.1, 34.56], [5.03, 11.93, 34.57], [3.85, 11.1, 33.78], [2.44, 11.93, 33.78], [0.52, 10.0, 32.22], [4.29, 10.82, 32.23], [4.58, 12.21, 31.44], [3.18, 13.04, 31.43], [1.26, 11.1, 29.88], [5.03, 11.93, 29.89], [3.85, 11.1, 29.1], [2.44, 11.93, 29.09], [0.53, 9.99, 27.54], [4.29, 10.82, 27.54], [3.09, 9.99, 26.81], [1.71, 10.82, 26.76], [1.28, 11.09, 25.14], [5.03, 11.92, 25.19], [3.71, 11.18, 24.75], [2.46, 11.92, 24.48], [2.62, 13.39, 38.97], [1.35, 14.14, 39.21], [0.17, 13.32, 38.55], [3.92, 14.14, 38.47], [1.99, 12.22, 36.86], [0.6, 13.04, 36.9], [0.9, 14.42, 36.13], [4.66, 15.25, 36.11], [2.74, 13.32, 34.56], [1.34, 14.15, 34.57], [0.15, 13.32, 33.78], [3.92, 14.15, 33.78], [2.0, 12.21, 32.22], [0.6, 13.04, 32.23], [0.89, 14.43, 31.44], [4.66, 15.26, 31.43], [2.74, 13.32, 29.88], [1.34, 14.15, 29.89], [0.15, 13.32, 29.1], [3.92, 14.15, 29.09], [2.01, 12.21, 27.54], [0.6, 13.04, 27.55], [4.57, 12.22, 26.82], [3.19, 13.04, 26.76], [2.76, 13.32, 25.11], [1.34, 14.15, 25.19], [0.04, 13.39, 24.72], [3.96, 14.15, 24.44]], "relaxed_positions_A": [[0.0, 0.0, 6.89], [2.59, 2.59, 6.87], [2.6, 2.6, 10.53], [5.17, 0.0, 10.54], [0.0, 0.0, 14.19], [2.59, 2.59, 14.19], [2.62, 2.58, 17.86], [0.03, 0.03, 17.81], [5.18, 15.47, 21.51], [2.85, 2.53, 21.49], [0.0, 5.18, 6.89], [2.59, 7.76, 6.87], [2.6, 7.77, 10.53], [5.17, 5.17, 10.54], [0.0, 5.17, 14.19], [2.59, 7.76, 14.19], [2.61, 7.8, 17.9], [0.03, 5.21, 17.91], [0.05, 5.24, 21.53], [2.57, 7.89, 21.68], [0.0, 10.35, 6.89], [2.59, 12.94, 6.87], [2.6, 12.94, 10.53], [5.17, 10.35, 10.54], [0.0, 10.35, 14.19], [2.59, 12.93, 14.19], [2.61, 12.95, 17.76], [0.02, 10.34, 17.86], [0.08, 10.43, 21.56], [2.57, 12.99, 21.24], [4.09, 0.09, 38.99], [2.82, 0.84, 39.23], [1.64, 0.01, 38.57], [0.22, 0.84, 38.49], [3.46, 14.43, 36.87], [2.07, 15.25, 36.92], [2.37, 1.12, 36.15], [0.96, 1.95, 36.13], [4.21, 0.02, 34.58], [2.81, 0.85, 34.59], [1.62, 0.02, 33.8], [0.22, 0.85, 33.79], [3.47, 14.43, 32.24], [2.07, 15.25, 32.25], [2.36, 1.12, 31.46], [0.96, 1.95, 31.45], [4.21, 0.02, 29.9], [2.81, 0.85, 29.9], [1.62, 0.02, 29.12], [0.22, 0.85, 29.11], [3.48, 14.42, 27.54], [2.07, 15.26, 27.55], [0.88, 14.43, 26.82], [4.66, 15.26, 26.77], [4.22, 0.02, 25.11], [2.81, 0.85, 25.17], [1.52, 0.09, 24.7], [0.25, 0.83, 24.43], [0.4, 2.3, 38.99], [4.3, 3.05, 39.23], [3.12, 2.23, 38.57], [1.7, 3.05, 38.49], [4.94, 1.13, 36.87], [3.55, 1.95, 36.92], [3.85, 3.34, 36.15], [2.44, 4.17, 36.13], [0.51, 2.23, 34.58], [4.28, 3.06, 34.59], [3.1, 2.23, 33.8], [1.7, 3.06, 33.79], [4.95, 1.12, 32.24], [3.55, 1.95, 32.25], [3.84, 3.34, 31.46], [2.44, 4.17, 31.45], [0.51, 2.23, 29.9], [4.28, 3.06, 29.9], [3.1, 2.23, 29.12], [1.7, 3.06, 29.11], [4.96, 1.12, 27.55], [3.54, 1.95, 27.56], [2.35, 1.14, 26.8], [0.95, 1.95, 26.77], [0.51, 2.23, 25.12], [4.26, 3.04, 25.2], [2.97, 2.31, 24.57], [1.68, 3.07, 24.5], [1.88, 4.52, 38.99], [0.61, 5.27, 39.23], [4.59, 4.45, 38.57], [3.17, 5.27, 38.49], [1.24, 3.35, 36.87], [5.03, 4.17, 36.92], [0.16, 5.55, 36.15], [3.92, 6.38, 36.13], [1.99, 4.45, 34.58], [0.59, 5.28, 34.59], [4.58, 4.45, 33.8], [3.18, 5.28, 33.79], [1.25, 3.34, 32.24], [5.02, 4.17, 32.25], [0.14, 5.56, 31.46], [3.91, 6.39, 31.45], [1.99, 4.45, 29.9], [0.59, 5.28, 29.9], [4.58, 4.45, 29.12], [3.18, 5.28, 29.11], [1.26, 3.33, 27.54], [5.02, 4.17, 27.56], [3.82, 3.33, 26.81], [2.44, 4.18, 26.78], [2.01, 4.45, 25.14], [0.59, 5.28, 25.2], [4.46, 4.51, 24.74], [3.2, 5.27, 24.46], [4.83, 8.95, 38.99], [3.56, 9.7, 39.23], [2.38, 8.88, 38.57], [0.96, 9.7, 38.49], [4.2, 7.78, 36.87], [2.81, 8.6, 36.92], [3.11, 9.99, 36.15], [1.7, 10.82, 36.13], [4.95, 8.88, 34.58], [3.55, 9.71, 34.59], [2.36, 8.88, 33.8], [0.96, 9.71, 33.79], [4.21, 7.78, 32.24], [2.81, 8.6, 32.25], [3.1, 9.99, 31.46], [1.7, 10.82, 31.45], [4.95, 8.88, 29.9], [3.55, 9.71, 29.9], [2.36, 8.88, 29.12], [0.96, 9.71, 29.11], [4.22, 7.77, 27.54], [2.81, 8.6, 27.56], [1.62, 7.79, 26.8], [0.22, 8.61, 26.77], [4.96, 8.88, 25.11], [3.53, 9.69, 25.17], [2.26, 8.92, 24.55], [0.96, 9.71, 24.43], [3.35, 6.74, 38.99], [2.08, 7.49, 39.23], [0.9, 6.66, 38.57], [4.65, 7.49, 38.49], [2.72, 5.56, 36.87], [1.33, 6.39, 36.92], [1.63, 7.77, 36.15], [0.22, 8.6, 36.13], [3.47, 6.67, 34.58], [2.07, 7.5, 34.59], [0.88, 6.67, 33.8], [4.65, 7.5, 33.79], [2.73, 5.56, 32.24], [1.33, 6.39, 32.25], [1.62, 7.77, 31.46], [0.22, 8.6, 31.45], [3.47, 6.67, 29.9], [2.07, 7.5, 29.9], [0.88, 6.67, 29.12], [4.65, 7.5, 29.11], [2.74, 5.56, 27.55], [1.33, 6.39, 27.56], [0.14, 5.57, 26.82], [3.92, 6.39, 26.78], [3.49, 6.67, 25.11], [2.07, 7.5, 25.21], [0.79, 6.74, 24.7], [4.69, 7.48, 24.46], [1.14, 11.17, 38.99], [5.04, 11.92, 39.23], [3.85, 11.1, 38.57], [2.44, 11.92, 38.49], [0.5, 10.0, 36.87], [4.29, 10.82, 36.92], [4.59, 12.2, 36.15], [3.18, 13.03, 36.13], [1.25, 11.1, 34.58], [5.02, 11.93, 34.59], [3.84, 11.1, 33.8], [2.44, 11.93, 33.79], [0.51, 9.99, 32.24], [4.28, 10.82, 32.25], [4.58, 12.21, 31.46], [3.18, 13.04, 31.45], [1.25, 11.1, 29.9], [5.02, 11.93, 29.9], [3.84, 11.1, 29.12], [2.44, 11.93, 29.11], [0.52, 9.98, 27.54], [4.28, 10.82, 27.55], [3.08, 9.98, 26.8], [1.7, 10.81, 26.78], [1.27, 11.08, 25.14], [5.02, 11.92, 25.2], [3.71, 11.17, 24.73], [2.45, 11.91, 24.5], [2.61, 13.39, 38.99], [1.35, 14.14, 39.23], [0.16, 13.32, 38.57], [3.91, 14.14, 38.49], [1.98, 12.21, 36.87], [0.59, 13.04, 36.92], [0.89, 14.42, 36.15], [4.66, 15.25, 36.13], [2.73, 13.32, 34.58], [1.33, 14.15, 34.59], [0.14, 13.32, 33.8], [3.91, 14.15, 33.79], [1.99, 12.21, 32.24], [0.59, 13.04, 32.25], [0.88, 14.43, 31.46], [4.65, 15.25, 31.45], [2.73, 13.32, 29.9], [1.33, 14.15, 29.9], [0.14, 13.32, 29.12], [3.91, 14.15, 29.11], [2.01, 12.2, 27.54], [0.59, 13.04, 27.56], [4.57, 12.21, 26.82], [3.18, 13.04, 26.78], [2.75, 13.32, 25.11], [1.33, 14.14, 25.19], [0.04, 13.38, 24.7], [3.95, 14.14, 24.45]], "largest_force_eV_per_A": 0.068}, "run_times": ["structure search with the learned potential PET-MAD and D3 (226 atoms): 615 s on 16 vCPUs (Intel Xeon).", "r²SCAN+rVV10 potentials and edges of a bulk crystal in our DFT code, 2 runs (2 to 4 atoms): 3 s each on 16 vCPUs (AMD EPYC).", "HSE06 band edges of a bulk crystal in our DFT code, 2 runs (2 to 4 atoms): 4 to 5 s each on 16 vCPUs (AMD EPYC).", "r²SCAN+rVV10 relaxation of a slab in our DFT code, 3 runs (30 to 226 atoms): 35 to 985 s each on 16 vCPUs (AMD EPYC, Intel Xeon).", "r²SCAN+rVV10 single point of a slab in our DFT code, 3 runs (30 to 226 atoms): 17 to 127 s each on 16 vCPUs (AMD EPYC)."]}